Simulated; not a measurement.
{"formula": "GeO", "space_group": "Pca2_1", "property": "infrared spectrum", "method": {"name": "r²SCAN+rVV10, from the harmonic vibrations at Γ and the Born charges, with the response to a field in r²SCAN", "program": "dft", "known_error": "In our tests of r²SCAN on 200 measured infrared and Raman lines of 41 crystals, half of the frequencies were within 1.6% and nine in ten within 7%, soft ones worst, but no intensity was compared with a measurement."}, "notes": ["By symmetry, the optical modes are 6A2, seen in Raman spectra alone; and 5A1 + 5B1 + 5B2, seen in both Raman and infrared spectra.", "Only a few kinds of bond are examined in naming a mode's motion, so it may also stretch others.", "The lines are at their harmonic, transverse frequencies. Stability away from Γ wasn't calculated. Intensities are areas, averaged over directions and for a mole of the formula as it's written. A relative one has the largest as 100, and is null where symmetry forbids the line. Brackets give the direction of the field that is absorbed. Only the main shares of the kinetic energy are given.", "The remaining notes are on the crystal's structure and ground state.", "The gap in r²SCAN+rVV10 is typically 20 to 30% too narrow, by our tests."], "values": {"infrared_active_lines": 15, "strongest_line_cm-1": 442, "its_intensity_km_per_mol": 463, "total_intensity_km_per_mol": 1620, "highest_polar_longitudinal_frequency_cm-1": 657, "lines": [{"frequency_cm-1": 115, "symmetry": "B1 (∥ a)", "relative_intensity": 1, "raman_active": true, "kinetic_energy": "Ge 70%, O 30%"}, {"frequency_cm-1": 120, "symmetry": "A2", "relative_intensity": null, "raman_active": true, "kinetic_energy": "Ge 82%, O 18%"}, {"frequency_cm-1": 134, "symmetry": "A1 (∥ c)", "relative_intensity": 0, "raman_active": true, "kinetic_energy": "Ge 93%"}, {"frequency_cm-1": 152, "symmetry": "B2 (∥ b)", "relative_intensity": 0, "raman_active": true, "kinetic_energy": "Ge 95%"}, {"frequency_cm-1": 177, "symmetry": "A2", "relative_intensity": null, "raman_active": true, "kinetic_energy": "Ge 95%"}, {"frequency_cm-1": 199, "symmetry": "A1 (∥ c)", "relative_intensity": 8, "raman_active": true, "kinetic_energy": "O 91%"}, {"frequency_cm-1": 202, "symmetry": "A2", "relative_intensity": null, "raman_active": true, "kinetic_energy": "Ge 88%"}, {"frequency_cm-1": 248, "symmetry": "B2 (∥ b)", "relative_intensity": 0, "raman_active": true, "kinetic_energy": "Ge 96%"}, {"frequency_cm-1": 254, "symmetry": "B1 (∥ a)", "relative_intensity": 1, "raman_active": true, "kinetic_energy": "Ge 99%"}, {"frequency_cm-1": 276, "symmetry": "A1 (∥ c)", "relative_intensity": 3, "raman_active": true, "kinetic_energy": "Ge 92%"}, {"frequency_cm-1": 305, "symmetry": "B1 (∥ a)", "relative_intensity": 13, "raman_active": true, "kinetic_energy": "O 65%, Ge 35%"}, {"frequency_cm-1": 312, "symmetry": "A2", "relative_intensity": null, "raman_active": true, "kinetic_energy": "O 75%, Ge 25%"}, {"frequency_cm-1": 324, "symmetry": "B2 (∥ b)", "relative_intensity": 4, "raman_active": true, "kinetic_energy": "O 89%"}, {"frequency_cm-1": 418, "symmetry": "A1 (∥ c)", "relative_intensity": 68, "raman_active": true, "kinetic_energy": "O 90%", "motion": "stretches Ge–O"}, {"frequency_cm-1": 442, "symmetry": "B1 (∥ a)", "relative_intensity": 100, "raman_active": true, "kinetic_energy": "O 89%", "motion": "stretches Ge–O"}, {"frequency_cm-1": 453, "symmetry": "A1 (∥ c)", "relative_intensity": 50, "raman_active": true, "kinetic_energy": "O 86%", "motion": "stretches Ge–O"}, {"frequency_cm-1": 508, "symmetry": "A2", "relative_intensity": null, "raman_active": true, "kinetic_energy": "O 95%", "motion": "stretches Ge–O"}, {"frequency_cm-1": 509, "symmetry": "B2 (∥ b)", "relative_intensity": 36, "raman_active": true, "kinetic_energy": "O 91%", "motion": "stretches Ge–O"}, {"frequency_cm-1": 542, "symmetry": "B2 (∥ b)", "relative_intensity": 64, "raman_active": true, "kinetic_energy": "O 92%", "motion": "stretches Ge–O"}, {"frequency_cm-1": 569, "symmetry": "A2", "relative_intensity": null, "raman_active": true, "kinetic_energy": "O 94%", "motion": "stretches Ge–O"}, {"frequency_cm-1": 582, "symmetry": "B1 (∥ a)", "relative_intensity": 0, "raman_active": true, "kinetic_energy": "O 96%", "motion": "stretches Ge–O"}]}, "structure": {"cell": {"a": 5.054, "b": 5.268, "c": 4.739}, "sites": [["Ge", "4a", 0.0372, 0.22, 0], ["O", "4a", 0.1232, 0.0951, 0.369]], "relaxed_in": "r²SCAN+rVV10", "starting_structure": "a guess, made by putting other elements into another crystal's structure, and relaxing or resizing it with learned potentials"}, "ground_state": {"method": "r²SCAN+rVV10", "program": "dft", "energy_above_hull_meV_per_atom": 170, "magnetic_order": "none"}, "notes_on_the_results": {"notes": ["The Born charges, as means over directions and each element's atoms, are 2.51 for Ge and −2.51 for O. A line's dipole needn't follow from the mean Born charges, since their principal values run from −3.47 to −1.08 for O."]}, "run_times": {"this_property": ["r²SCAN+rVV10 finite-difference Γ-point phonons with their ground state (8 atoms, 108 k-points): 27 s on 16 vCPUs (AMD EPYC).", "r²SCAN DFPT permittivity and Born charges with their ground state (8 atoms, 108 k-points, further k-points of its own for the field's response): 10 s on 16 vCPUs (AMD EPYC).", "Together these used 9.9 vCPU-minutes."]}}